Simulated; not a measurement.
{"series": "Adsorption of the hydrides of C, N, O and F on hydroxylated monoclinic HfO₂(001), with 7.6 bridging OH per nm²", "what_changes": "the element", "about": "These values are gathered from the members' own records, and the series may have further members that aren't given here. A pair of members is compared in the methods that have both. The methods disagree on it if two put it in opposite orders, each by more than any stated margin, and it's otherwise too close to tell if one is within that margin. Signs are counted likewise. A percentage is null where the mean size is within the margin. Agreement between methods doesn't show that they're right.", "quantities": [{"quantity": "adsorption energy, in eV", "methods_and_checks": ["Plane-wave PAW DFT, with one adsorbate in a periodic slab's cell. A learned potential proposed the poses, r²SCAN+rVV10 relaxed the best, and the other functionals took its lowest structure, which they relaxed again on metals and left as it was elsewhere, so another form may be lower in them. Each value is for the lowest structure found in which the adsorbate stays whole, counted from the clean slab and the free adsorbate, and is negative for binding. A member that reacted in every start, or in effect in its lowest structure, is missing. Reactions weren't searched for and no barrier was calculated, so a member with no remark on a lower product may be only metastable too. Members can also differ in their cell, as each one's coverage shows, and unlike surfaces in their slab's thickness and in how fully they're ended."], "members": [{"member": "CH4", "note": "0.9 per nm²; no bond to the surface; its class is unchecked against measurements", "r²SCAN+rVV10": -0.24, "rev-vdW-DF2": -0.18, "RPBE-D3": -0.24, "HSE06-D3": -0.26, "ωB97M-V": -0.24}, {"member": "NH3", "note": "0.9 per nm²; N bonded to the surface's Hf at 2.37 Å, hydrogen-bonded; its class is unchecked against measurements", "r²SCAN+rVV10": -1.19, "rev-vdW-DF2": -1.05, "RPBE-D3": -0.98, "HSE06-D3": -1.13, "ωB97M-V": -1.17}, {"member": "H2O", "note": "0.9 per nm²; O bonded to the surface's Hf at 2.34 Å, hydrogen-bonded; its class is unchecked against measurements", "r²SCAN+rVV10": -1.01, "rev-vdW-DF2": -0.84, "RPBE-D3": -0.73, "HSE06-D3": -0.88, "ωB97M-V": -0.97}, {"member": "HF", "note": "0.9 per nm²; F bonded to the surface's Hf at 2.42 Å, hydrogen-bonded; the search also met a lower product of a reaction, at -1.67 eV in r²SCAN+rVV10; its class is unchecked against measurements", "r²SCAN+rVV10": -0.79, "rev-vdW-DF2": -0.68, "RPBE-D3": -0.55, "HSE06-D3": -0.64, "ωB97M-V": -0.7}], "agreement": {"margin": 0.05, "all methods": {"on_each_member's_sign": {"agree": 4, "disagree": 0}, "on_each_pair's_order": {"agree": 6, "disagree": 0}}, "rev-vdW-DF2 against r²SCAN+rVV10": {"on_each_member's_sign": {"agree": 4, "disagree": 0}, "on_each_pair's_order": {"agree": 6, "disagree": 0}, "mean_difference": 0.12, "mean_absolute_difference_as_percent_of_the_mean_size": 14.9, "mean_absolute_difference_in_changes_between_members_as_percent_of_their_mean_size": 11.7}, "RPBE-D3 against r²SCAN+rVV10": {"on_each_member's_sign": {"agree": 4, "disagree": 0}, "on_each_pair's_order": {"agree": 6, "disagree": 0}, "mean_difference": 0.182, "mean_absolute_difference_as_percent_of_the_mean_size": 22.6, "mean_absolute_difference_in_changes_between_members_as_percent_of_their_mean_size": 28.3}, "HSE06-D3 against r²SCAN+rVV10": {"on_each_member's_sign": {"agree": 4, "disagree": 0}, "on_each_pair's_order": {"agree": 6, "disagree": 0}, "mean_difference": 0.08, "mean_absolute_difference_as_percent_of_the_mean_size": 11.1, "mean_absolute_difference_in_changes_between_members_as_percent_of_their_mean_size": 18.9}, "ωB97M-V against r²SCAN+rVV10": {"on_each_member's_sign": {"agree": 4, "disagree": 0}, "on_each_pair's_order": {"agree": 6, "disagree": 0}, "mean_difference": 0.0375, "mean_absolute_difference_as_percent_of_the_mean_size": 4.6, "mean_absolute_difference_in_changes_between_members_as_percent_of_their_mean_size": 9.4}}}]}